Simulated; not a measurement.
{"film": "amorphous In–Ga–Zn oxide (In:Ga:Zn = 2:1:1)", "defect": "an added N₂ molecule", "series": "N₂ molecules in amorphous In–Ga–Zn oxide (In:Ga:Zn = 2:1:1), from site to site", "method": "Plane-wave PAW DFT in our DFT code, at the one k-point (¼, ¼, ¼) and at the film's own fixed lattice. r²SCAN found the structures, with the middle of a smooth cutoff at 330 eV in the searches and then at 540 eV. HSE06, DD-PBE0 and HISS are single points at those structures, at 510 eV. DD-PBE0 has 1/ε∞ = 0.267 of exact exchange, by the film's calculated ε∞, and HISS is a double range-separated hybrid. An even number of electrons was relaxed without spin, and then tested for a lower magnetic state in r²SCAN, but not in the hybrids. \"HSE06, relaxed\" is no single point, but has each structure converged again in HSE06. At each charge DFT relaxed starting structures about the site. Where a first round of those gave a form of the wanted sort, with an even number of electrons, a learned potential proposed more. The lowest form of that sort was taken, which needn't be the lowest in the cell. Where hops were searched, it then settled, step by step, into any lower minimum that it reaches with its charge kept, either over less than 0.2 eV or, if that minimum is no hop away, by a way no higher than its lowest hop. The film wasn't annealed about it. Only whole, neutral N₂ was searched. The first starts lay within about 3.5 Å of the chosen O, and were followed wherever they relaxed to. No dispersion correction was added, which would lower a molecule's energy in the film. Its turning and rattling are treated as harmonic vibrations, which is crude in a wide void. A hop moves the defect by over 1.5 Å, or changes which anions are bonded to each other. It keeps its charge all the way, and in r²SCAN has a barrier back of at least 0.15 eV. Ways on which the charge leaves for a band weren't aimed at, and don't count. A hop may only cross the void that it's in, and leaving that can take several times as much, so the lowest doesn't show how mobile it is. It starts beside its cell's widest void, so the barriers to leaving that are probably higher than those between narrower places. A hop's barrier is r²SCAN's highest saddle over the start, with no zero-point energy or correction for images. Where it has several, those within 0.1 eV of that one were tested too, and some lower ones, as where its prefactor is large. Its rate adds the waiting time over any of them that lengthens the wait by a quarter or more in some method. An untested one may still be the slowest. A rate is along that one way, and counts no time in any minimum but the start. A hop's end may fall further. A single hop may be undone, so these aren't the activation energies of diffusion. Climbing-image nudged elastic bands (NEBs) ran towards the likeliest neighbouring minima. A saddle was sought at each hump, and any that converged was relaxed down both sides, until saddles, or NEBs with no hump, joined the two ends, or a few rounds had run. The lowest hops found are given, with each sort of end in turn. Rates are from harmonic transition-state theory with quantum modes and no thermal expansion, times Skodje and Truhlar's tunnelling factor for a parabolic barrier. A prefactor is one saddle's rate divided by exp(−barrier/kT), so it includes the zero-point energy, which the barrier leaves out. Every method's rate has r²SCAN's prefactor, in which any other mode within 15 cm⁻¹ of zero counts as 15. The modes are the whole cell's, at the lower cutoff. Structures and charges are r²SCAN's. A way that was still unjoined after a few rounds of NEBs was dropped, unless those put it under every joined hop, in which case more were run. In, Ga and Zn count as bonded to O, F or N within 2.65, 2.35 and 2.5 Å, and to Cl within 0.35 more. Two anions are bonded within 2.1 Å, or 2.3 with Cl. A metal's count of O leaves out an added O₂. Its bond to O is broken or made if it passes that length by 0.15 Å on both sides.", "film's_making": "The film is modelled by 8 cubic, periodic and stoichiometric cells of 171 atoms, with no surface and no hydrogen of their own. A learned potential cooled each from a melt, at 10 K/ps from 1,900 to 700 K, at no pressure. r²SCAN relaxed the cells to zero pressure, though a cube keeps a shear stress of about 1 GPa, and aged them: it put a vacancy (neutral, and +2) or a proton at each O, or a hydride beside each metal atom, relaxed, undid that and relaxed again, and kept any form that was over 0.04 eV lower with no O–O or metal–metal bond. A wider search can still find lower ones. A sputtered or ALD film isn't made so, and its structure may differ.", "known_errors": "At 14 sites of seven such defects in two compositions, r²SCAN's search was repeated with about twice the starts and paths. Two, of F and Cl in an O's place, found lower starts and hadn't ended. Of the others' 14 lowest barriers, eight stayed within 0.05 eV, and six fell, by 3 to 23%, so a lower hop is often missed. Converged again in cells four times as large, in r²SCAN at the lower cutoff, 13 barriers moved by 0.06 eV (root mean square; 4% of their mean), and one of them by about 20%. Another, which moves 26 atoms, didn't converge there. At the same structures, 94 r²SCAN barriers, none of them O₂'s, differed in VASP by 0.05 eV (root mean square; 4% of their mean), and the oxide ion's by 9%. Against the RPA at the same structures, 131 barriers of F, Cl, N₂ and the oxide ion differed by 8% in r²SCAN, 4% in HSE06, 5% in DD-PBE0 and 14% in HISS (root mean squares, over their mean of 1.3 eV). These defects' prefactors weren't tested, and nor was the harmonic approximation.", "lab_check": "We know of no measured barrier or rate that is surely this defect's, so these values are unchecked.", "cell": {"atoms": "In36 Ga18 Zn18 O99", "side_Å": 13.07, "film's_density_g/cm³": 6.1}, "site": "cell 1, site 86, an O that was chosen beside its cell's widest void", "charges": [{"charge": "0", "start": {"it_is": "an N₂ molecule", "bonds": ["N–N at 1.097 Å"], "its_anions": [{"atom": "N", "its_metals_(and_how_many_O_each_has)": "Zn at 2.40 Å (3 O)", "Bader_charge_e": -0.04}, {"atom": "N", "its_metals_(and_how_many_O_each_has)": "none", "Bader_charge_e": -0.07}]}, "search": "12 relaxations at neighbouring places, 12 NEBs and 4 saddles, some of which may be the same", "hops": [{"hop": "N₂ moves to another place", "its_move_Å": 5.22, "saddles_on_the_way": 1, "film's_change": {"furthest_move": "N by 5.39 Å", "move_over_0.5_Å": "2 N, 3 O and 1 Zn", "bonds_broken": "1 Zn–O", "bonds_made": "1 Zn–O"}, "saddle": {"its_unstable_mode_moves_most": "N", "bonds": ["N–N at 1.100 Å"], "its_anions": [{"atom": "N", "its_metals_(and_how_many_O_each_has)": "Zn at 2.24 Å (3 O)", "Bader_charge_e": -0.1}, {"atom": "N", "its_metals_(and_how_many_O_each_has)": "none", "Bader_charge_e": -0.03}], "atoms_within_3.5_Å_of_the_moving_N_xyz": "N 0.00 0.00 0.00; N -0.61 0.54 0.74; O -0.39 1.57 -1.77; O -2.16 -0.81 -1.13; O 1.27 0.07 2.37; Zn -0.38 -0.75 2.56; O -0.79 -2.23 1.38; In 2.72 -0.54 0.59; Ga 1.25 2.32 -1.25; Zn -0.57 0.06 -2.87; O 2.63 1.03 -0.78; In -2.44 1.55 -1.05; Ga -1.97 -2.38 -0.02; O 1.04 2.95 0.53; O 2.44 -2.06 -1.07", "imaginary_wavenumber_cm⁻¹": 52}, "end": {"it_is": "an N₂ molecule", "bonds": ["N–N at 1.097 Å"], "its_anions": [{"atom": "N", "its_metals_(and_how_many_O_each_has)": "none", "Bader_charge_e": 0.0}, {"atom": "N", "its_metals_(and_how_many_O_each_has)": "In at 2.54 Å (5 O)", "Bader_charge_e": -0.15}]}, "end_over_the_start_eV": {"r²SCAN": 0.88, "HSE06": 0.93, "DD-PBE0": 0.93, "HISS": 0.95}, "barrier_eV": {"r²SCAN": 1.35, "HSE06": 1.41, "DD-PBE0": 1.4, "HISS": 1.42, "HSE06, relaxed": 1.42}, "barrier's_range_across_methods": {"eV": 0.07, "percent_of_their_mean": 5}, "zero-point_change_eV": 0.0, "rates": {"100 °C": {"prefactor_THz": 7.7, "log10_of_the_rate_per_second": {"r²SCAN": -5.3, "HSE06": -6.1, "DD-PBE0": -6.1, "HISS": -6.3, "HSE06, relaxed": -6.3}, "range_in_decades": 1.0}, "250 °C": {"prefactor_THz": 8.3, "log10_of_the_rate_per_second": {"r²SCAN": -0.1, "HSE06": -0.6, "DD-PBE0": -0.6, "HISS": -0.8, "HSE06, relaxed": -0.7}, "range_in_decades": 0.7}, "400 °C": {"prefactor_THz": 8.6, "log10_of_the_rate_per_second": {"r²SCAN": 2.8, "HSE06": 2.4, "DD-PBE0": 2.4, "HISS": 2.3, "HSE06, relaxed": 2.3}, "range_in_decades": 0.5}}, "notes": ["At the end, relaxing in HSE06 led to another structure, with a move of 0.8 Å, so that has no value."]}]}], "note_on_the_runs": "A run of rough relaxations has up to four, with the time of all and the steps of the longest.", "run_times": ["rough r²SCAN relaxations of a search, in our DFT code, 3 runs (173 atoms): 637 to 1,921 s each on 4 vCPUs (AMD EPYC, Intel Xeon).", "rough r²SCAN bands, with their saddles and descents, in our DFT code, 12 runs (173 atoms): 202 to 4,693 s each on 4 vCPUs (AMD EPYC, AMD EPYC 9755, Intel Xeon).", "r²SCAN saddle search and single point, in our DFT code (173 atoms): 287 s on 8 vCPUs (AMD EPYC).", "single points in HSE06, DD-PBE0, HISS, with the search for lower states, in our DFT code, 2 runs (173 atoms): 41 to 45 s each on one H100.", "HSE06 saddle search and single point, in our DFT code (173 atoms): 33 s on one H100.", "r²SCAN relaxation and single point, in our DFT code (173 atoms): 750 s on 8 vCPUs (Intel Xeon).", "HSE06 relaxation and single point, in our DFT code (173 atoms): 29 s on one H100.", "the whole cell's rough r²SCAN force constants, by finite differences, in our DFT code, 2 runs (173 atoms): 16,391 to 16,801 s each on 4 vCPUs (AMD EPYC)."]}